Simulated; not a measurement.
{"property": "binding of a point defect to a dislocation", "host": "Ir", "host_structure": "fcc", "dislocation": "1/2⟨110⟩ 60° dislocation", "burgers_vector": "1/2⟨110⟩, 2.71 Å long", "line": "⟨110⟩", "glide_plane": "{111}", "defect": "S in place of Ir", "series": ["Substitutes for Ir, and its vacancy, at the 1/2⟨110⟩ 60° dislocation in Ir, by defect", "S in place of Ir at the dislocations of Ir, by dislocation", "Substitutional S at the 1/2⟨110⟩ 60° dislocation in fcc elements, by host"], "definition": "The defect's energy in the perfect crystal less that at its best place found at the core, each over the same cell without it, so that a positive value means attraction. The defect is defined by the atoms added and removed, and may take any shape.", "cell": "A periodic cell of 630 atoms, 8.1 Å long along the line, has two straight dislocations of opposite sign. Each lies 24 Å from the nearest other, and the cell was strained to cancel its mean normal stresses across the line, which leaves shear stresses of up to 2.5 GPa. Like dislocations repeat every 41 Å on a glide plane, which makes a split or spread core narrower than a lone one. One dislocation takes the defect.", "method": "Plane-wave PAW DFT in our DFT code, at 0 K, with no vibrations or spin–orbit coupling. Every run has a cutoff of 330 eV (the middle of its fade, and below the program's default for many elements), with our DFT code's larger frozen core for Ir, and Gaussian smearing of 0.25 eV. PBEsol relaxed the structures, at its own lattice. The values in r²SCAN and RPBE are single points on those, scaled to each one's own volume. Each supercell's energy follows our DFT code's search for lower electronic states, magnetic ones included. The reference is a perfect supercell of 243 atoms with the same length along the line. Forces are under 0.02 eV/Å, with the atoms over 11 Å across the line from the defect held, on a 1×1×2 k-mesh that is shifted by a quarter step. Half-shifted meshes of 2×2×8 and 3×3×8 in the two cells, run from the same moments with no new search, change PBEsol's binding by +0.00 eV, which is added to each method's value. They also decide between places within 0.08 eV.", "search": "At the core the learned potential PET-MAD made 42 relaxations, from unlike sites and from random leaps. DFT relaxed 5 structures: the lowest of those and some sites picked for their strain or bonding. The perfect crystal was searched likewise, with 2 in DFT.", "known_errors": "This kind of calculation narrowly missed its check against measurements. r²SCAN gave 9 of 13 bindings within a factor of 1.5 (median error 18%), while H in Al, N in Fe, O in Ta and Ag in Al were 36 to 70% too weak. Differences between like cases had 13 of 16 signs right, but a median error of 53%, where 50% was allowed. That covers only the hosts Al, Fe, Ni, Cu, Ag, Ta and W. In a test with embedded-atom potentials, this cell bound a vacancy 15% more strongly in Al and 26% more strongly in Cu than a cell over twice as wide. In 5 DFT repeats, a line at least half as long again changed the binding by 0.015 eV (3%) on average. In 11 random cases, a search twice as wide and from another seed changed none by over 0.03 eV (3%). On nine bindings in Al, Cu, Mo and W, eight of them in smaller cells, r²SCAN in VASP differed by 0.012 eV (2%) on average, and by at most 0.035 eV (9%). On 27 in Al, Nb and Ta it differed by 0.029 eV (4%) on average, and most for Fe, whose moments differed too: by 0.12 eV (14%) in Ta, and by 0.23 eV in Nb, where our DFT code found no binding. In 58 tests of r²SCAN, PBEsol and RPBE on small cells, these settings gave forces within 0.5% of those at 600 eV with the default cores.", "binding_energy_eV": {"PBEsol": 1.28, "r²SCAN": 1.49, "RPBE": 1.31}, "agreement": "All find attraction. They span 0.21 eV, or 15% of their mean size.", "by_place": {"about": "PBEsol's binding at each unlike place that it relaxed, on the relaxations' mesh, plus the finer meshes' change of the best place's binding. So the other rows can be 0.1 eV off.", "columns": ["x from the core's middle (Å)", "y", "the clean site's volume (% over the crystal's)", "nearest atoms", "binding (eV)"], "rows": [[-3.3, 1.9, 8.2, "4 Ir at 2.29–2.42 Å", 1.28], [6.2, 1.4, 4.3, "4 Ir at 2.28–2.37 Å", 1.21], [-3.5, -0.4, -2.1, "5 Ir at 2.25–2.40 Å", 1.04], [-2.8, -3.4, -3.2, "8 Ir at 2.32–2.88 Å", 0.13], [0.1, -12.4, -0.2, "8 Ir at 2.33–2.85 Å", 0.07, "between the dislocations"]]}, "structures_in_PBEsol": {"about": "Of the main states. Atoms are given in Å from the guest, with z along the line, and at the core y normal to {111}. The crystal's nearest neighbours are 2.71 Å apart. A Löwdin charge depends on its basis, and suits only a comparison of the two places.", "clean_core": {"atoms_unlike_the_crystal's_by_common_neighbour_analysis_in_2.71_ang_of_line": {"hcp": 7, "other": 3}}, "at_the_core": {"ang_from_the_core's_middle": 3.8, "side": "away from the extra half-plane (stretched)", "clean_site's_Voronoi_volume_percent_over_the_crystal's": 8.2, "nearest_atoms": "4 Ir at 2.29–2.42 Å", "ang_off_its_site": 0.64, "host_atoms_that_moved_over_0.3_bonds": 0, "Lowdin_charge_e": 0.0, "moment_added_to_the_cell_muB": 0.0, "atoms": ["S 0.00 0.00 0.00", "Ir -1.08 1.64 1.19", "Ir 1.70 1.53 -0.17", "Ir -0.03 -0.57 2.33", "Ir -0.99 1.52 -1.60", "Ir 2.69 -0.60 1.09", "Ir -0.19 -2.86 0.88", "Ir -2.83 -0.52 1.04", "Ir 0.06 -0.61 -3.09", "Ir 2.62 -0.59 -1.68", "Ir -2.82 -0.53 -1.69", "Ir -0.20 -2.87 -1.79", "Ir 1.62 1.57 2.54", "Ir 2.03 -2.82 -0.45", "Ir 1.57 1.55 -2.88", "Ir -2.40 -2.76 -0.41", "Ir -3.41 1.72 -0.26", "Ir 0.75 3.77 1.23"]}, "in_the_perfect_crystal": {"nearest_atoms": "8 Ir at 2.31–2.86 Å", "ang_off_its_site": 0.57, "host_atoms_that_moved_over_0.3_bonds": 0, "Lowdin_charge_e": 0.06, "moment_added_to_the_cell_muB": 0.0, "atoms": ["S 0.00 0.00 0.00", "Ir -0.20 -0.28 2.29", "Ir -1.00 1.95 0.90", "Ir 2.17 -0.29 0.90", "Ir 1.37 1.93 -0.47", "Ir -2.58 -0.30 0.89", "Ir 0.58 -2.53 0.89", "Ir -1.00 1.95 -1.84", "Ir 2.17 -0.30 -1.84", "Ir -1.77 -2.50 -0.46", "Ir -0.20 -0.29 -3.12", "Ir 0.58 -2.50 -1.82", "Ir -2.55 -0.29 -1.82", "Ir 1.37 1.94 2.27", "Ir -1.76 -2.49 2.24", "Ir 2.91 -2.49 -0.46", "Ir -3.32 1.92 -0.46", "Ir 1.35 1.91 -3.16"]}}, "run_times": ["PBEsol relaxation of the host alone in the dipole's cell, with a search for lower electronic states, in our DFT code (630 atoms): 256 s on one H200.", "a search of a defect's sites and shapes, with the learned potential PET-MAD, 2 runs (243 to 630 atoms): 162 to 421 s each on 16 vCPUs (AMD EPYC).", "PBEsol relaxation of the defect in the dipole's cell, with a search for lower electronic states, in our DFT code, 5 runs (630 atoms): 191 to 227 s each on one H100.", "PBEsol single point of the host alone in the dipole's cell, on a finer mesh, in our DFT code, 2 runs (630 atoms): 245 to 369 s each on one H200.", "PBEsol single point of the defect in the dipole's cell, on a finer mesh, in our DFT code, which lacked memory, which ended unfinished, 2 runs: 572 to 602 s each on 32 vCPUs (AMD EPYC).", "PBEsol single point of the defect in the dipole's cell, on a finer mesh, in our DFT code, 2 runs (630 atoms): 381 to 398 s each on one H100.", "r²SCAN single point of the defect in the dipole's cell, with a search for lower electronic states, in our DFT code (630 atoms): 307 s on one H100.", "r²SCAN single point of the host alone in the dipole's cell, with a search for lower electronic states, in our DFT code (630 atoms): 294 s on one H200.", "RPBE single point of the defect in the dipole's cell, with a search for lower electronic states, in our DFT code (630 atoms): 173 s on one H100.", "RPBE single point of the host alone in the dipole's cell, with a search for lower electronic states, in our DFT code (630 atoms): 198 s on one H200.", "PBEsol relaxation of the host alone in the perfect supercell, with a search for lower electronic states, in our DFT code (243 atoms): 751 s on 16 vCPUs (AMD EPYC).", "PBEsol relaxation of the defect in the perfect supercell, with a search for lower electronic states, in our DFT code, 2 runs (243 atoms): 785 to 815 s each on 16 vCPUs (AMD EPYC).", "PBEsol single point of the host alone in the perfect supercell, on a finer mesh, in our DFT code (243 atoms): 41 s on one H200.", "PBEsol single point of the defect in the perfect supercell, on a finer mesh, in our DFT code (243 atoms): 52 s on one H100.", "r²SCAN single point of the defect in the perfect supercell, with a search for lower electronic states, in our DFT code (243 atoms): 1,166 s on 16 vCPUs (AMD EPYC).", "r²SCAN single point of the host alone in the perfect supercell, with a search for lower electronic states, in our DFT code (243 atoms): 1,219 s on 16 vCPUs (AMD EPYC).", "RPBE single point of the defect in the perfect supercell, with a search for lower electronic states, in our DFT code (243 atoms): 1,088 s on 16 vCPUs (AMD EPYC).", "RPBE single point of the host alone in the perfect supercell, with a search for lower electronic states, in our DFT code (243 atoms): 890 s on 16 vCPUs (AMD EPYC)."]}